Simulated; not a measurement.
{"property": "segregation of a dopant, solute or vacancy to a planar fault", "host": "Al3Sc", "host_structure": "L1₂", "fault": "superlattice intrinsic stacking fault on (1 1 1), with a shift of 1/3[-1 -1 2]", "guest": "Mo on a site of Sc", "series": ["Guests on sites of Sc at the superlattice intrinsic stacking fault on (1 1 1), with a shift of 1/3[-1 -1 2] in L1₂ Al3Sc"], "definition": "A segregation energy is that of the cell with the guest at a site, less that with it at the reference, 10.6 Å from the fault's middle. A negative one means that the fault binds the guest.", "method": "r²SCAN, with plane waves and PAW, in a fixed periodic cell of 120 sites, in which the faults lie 24 Å apart and the guest 10.0 Å from its images. The learned potential PET-MAD, which knows no charge, relaxed 15 starts, with the guest or its neighbours pushed off each site. r²SCAN relaxed every atom, from each ideal site, keeping each start's symmetry. The plane waves faded out smoothly about a cutoff of 450 eV, with Gaussian smearing of 0.2 eV, and energies are taken to zero width. It was relaxed on 3×3×1 k-points, and its energy is on 7×7×2. The DFT code's search for lower electronic states ran on each final structure, on the coarser mesh, and included magnetic ones. PBEsol and RPBE repeated the main sites as single points on r²SCAN's structures, at 300 and 300 eV. The structures were scaled by 0.996 for PBEsol and 1.013 for RPBE, which brings the pure host to that functional's own volume. There is no spin–orbit coupling, and no vibration or temperature. Neighbours are listed out to 3.53 Å, or to 1.22 times the nearest one's distance if that is more.", "known_errors": "These segregation energies haven't been checked against measurements. Wider or longer cells, or denser k-meshes, moved the energies of ten substitutional solutes in nonmagnetic elemental metals by 0.005 eV (5%) on average, and at most by 0.02. Larger cells weren't tried in compounds. A search with three times the starts and no symmetry changed one of 13 cases drawn at random, none of them an interstitial, by over 0.01 eV. That was Ni in TiN, by 0.06, which can leave its site in several directions. A metal's expansion is an estimate, corrected by the finer mesh's stress and a guessed stiffness, and can differ by 0.05 Å from its relaxed structure's.", "segregation_energy_on_the_site_nearest_the_fault's_middle_eV": {"r2SCAN": -0.195, "PBEsol": -0.181, "RPBE": -0.2}, "agreement": "The methods agree on the sign. They span 0.019, or 10% of their mean size.", "sites": [{"height_ang": 1.14, "segregation_energy_eV": {"r2SCAN": -0.195, "PBEsol": -0.181, "RPBE": -0.2}, "r2SCAN": {"without_the_guest": {"neighbours_ang": "9 Al at 2.891, 3 Al at 2.910", "bader_charge_e": 1.28}, "neighbours_ang": "3 Al at 2.741, 6 Al at 2.833, 3 Al at 2.912", "move_off_the_site_ang": 0.14, "bader_charge_e": -1.51, "segregation_on_the_coarser_mesh_eV": -0.182}}, {"height_ang": 3.5, "segregation_energy_eV": {"r2SCAN": -0.17, "PBEsol": -0.169, "RPBE": -0.169}, "r2SCAN": {"without_the_guest": {"neighbours_ang": "9 Al at 2.891, 3 Al at 2.919", "bader_charge_e": 1.26}, "neighbours_ang": "3 Al at 2.752, 6 Al at 2.840, 3 Al at 2.936", "move_off_the_site_ang": 0.15, "bader_charge_e": -1.48, "segregation_on_the_coarser_mesh_eV": -0.166}}, {"height_ang": 5.85, "segregation_energy_eV": {"r2SCAN": 0.075}, "r2SCAN": {"without_the_guest": {"neighbours_ang": "3 Al at 2.881, 6 Al at 2.890, 3 Al at 2.902", "bader_charge_e": 1.26}, "neighbours_ang": "3 Al at 2.812, 6 Al at 2.848, 3 Al at 2.860", "move_off_the_site_ang": 0.02, "bader_charge_e": -1.27, "segregation_on_the_coarser_mesh_eV": 0.066}}, {"height_ang": 8.22, "segregation_energy_eV": {"r2SCAN": -0.018}, "r2SCAN": {"without_the_guest": {"neighbours_ang": "12 Al at 2.891", "bader_charge_e": 1.26}, "neighbours_ang": "6 Al at 2.838, 6 Al at 2.848", "move_off_the_site_ang": 0.0, "bader_charge_e": -1.29, "segregation_on_the_coarser_mesh_eV": -0.026}}, {"height_ang": 10.58, "role": "the reference", "stands_at_eV": 0.0, "r2SCAN": {"without_the_guest": {"neighbours_ang": "12 Al at 2.891", "bader_charge_e": 1.26}, "neighbours_ang": "3 Al at 2.834, 3 Al at 2.843, 6 Al at 2.849", "move_off_the_site_ang": 0.01, "bader_charge_e": -1.27}}], "change_in_the_fault's_energy_for_each_percent_of_those_sites_mJ_per_m2": {"about": "It's an estimate for dilute guests spread at random, with no segregation. One part sums the energies on the 6 atomic planes of Sc nearest the fault, and is uncertain by about 0.6, from the reference alone. The other is from the fault's own stress, as each per cent changes the lattice by −0.053%, taken as alike along all axes.", "r2SCAN": -1.3, "its_parts": {"from_the_sites": -3.2, "from_the_lattice": 1.9}}, "relaxation_volume_at_the_reference_from_the_cell's_pressure_r2SCAN_ang3": -10.8, "clean_fault_r2SCAN": {"energy_mJ_per_m2": 224, "expansion_along_the_normal_ang": -0.08, "volume_for_each_site_ang3": 17.03}, "perfect_crystal_r2SCAN": {"space_group": "Pm-3m (221)", "unstrained_cell_to_which_the_indices_refer": {"a_ang": 4.087, "b_ang": 4.087, "c_ang": 4.087, "alpha": 90.0, "beta": 90.0, "gamma": 90.0}, "bulk_modulus_at_fixed_shape_and_sites_GPa": 94}, "structures_r2SCAN": {"about": "The atoms are those nearest the guest, in Å from it, with z along the fault's normal.", "cell_ang": [[8.669, -5.005, 0.0], [0.0, 10.01, 0.0], [-2.89, -1.668, 23.551]], "at_a_height_of_1.14_ang": ["Mo 0.000 0.000 0.000", "Al -1.425 -0.823 2.191", "Al 1.425 -0.823 2.193", "Al 0.000 1.645 2.193", "Al -1.470 -2.419 -0.120", "Al -2.830 -0.063 -0.120", "Al 1.470 -2.419 -0.121", "Al -1.359 2.482 -0.121", "Al 2.831 -0.062 -0.120", "Al 1.362 2.482 -0.120", "Al 1.428 -0.825 -2.400", "Al -0.001 1.650 -2.400", "Al -1.429 -0.825 -2.400", "Sc -0.001 -3.358 2.209", "Sc -2.909 1.678 2.209", "Sc 2.908 1.679 2.213", "Sc 2.937 1.696 -2.442", "Sc 0.000 -3.392 -2.441", "Sc -2.938 1.696 -2.441", "Sc 0.003 0.002 -4.825", "Al -1.438 0.831 4.558", "Al 0.001 -1.661 4.558", "Al 1.439 0.831 4.558", "Al 4.228 -2.439 -0.118", "Al 0.001 4.881 -0.118", "Al -4.230 -2.442 -0.120", "Al -1.442 4.161 2.197", "Al 2.882 -3.329 2.197", "Al -2.884 -3.330 2.197", "Al -4.326 -0.833 2.197"], "at_the_reference": ["Mo 0.000 0.000 0.000", "Al 1.425 -0.825 2.306", "Al -0.002 1.647 2.306", "Al -1.431 -0.826 2.304", "Al 1.424 0.822 -2.316", "Al -0.001 -1.648 -2.318", "Al -1.428 0.822 -2.318", "Al 2.848 -0.001 -0.007", "Al 1.423 2.467 -0.007", "Al 1.423 -2.468 -0.006", "Al -1.426 2.466 -0.006", "Al -1.425 -2.468 -0.008", "Al -2.850 0.000 -0.008", "Sc 2.898 1.673 2.345", "Sc -0.004 -3.351 2.342", "Sc -2.904 1.672 2.342", "Sc 2.902 -1.676 -2.355", "Sc -0.001 3.351 -2.355", "Sc -2.904 -1.677 -2.356", "Al 1.436 0.829 4.688", "Al -0.004 -1.663 4.690", "Al -1.443 0.828 4.690", "Al 2.883 -3.327 2.335", "Al -1.439 4.160 2.335", "Al -1.441 -0.832 -4.699", "Al 1.438 -0.831 -4.701", "Al -0.001 1.661 -4.701", "Al -4.327 -0.839 2.336", "Al -2.890 -3.327 2.336", "Al 4.319 0.838 -2.350"]}, "run_times": ["r²SCAN relaxation of the perfect crystal, in the DFT code (4 atoms): 14 s on 8 vCPUs (AMD EPYC).", "a search of a boundary's structures on the learned potential PET-MAD (40 atoms): 38 s on 16 vCPUs (Intel Xeon).", "r²SCAN relaxation of a fault, with single points of it and of the perfect crystal, in the DFT code (40 atoms): 290 s on 16 vCPUs (AMD EPYC).", "a search of a guest's sites and forms on the learned potential PET-MAD (120 atoms): 49 s on 16 vCPUs (AMD EPYC).", "r²SCAN runs of the wide cell without a guest, in the DFT code, 2 runs (120 atoms): 51 to 127 s each on 16 vCPUs (AMD EPYC).", "r²SCAN relaxation and single point of a guest at one site, in the DFT code, 5 runs (120 atoms): 329 to 457 s each on 16 vCPUs (AMD EPYC).", "PBEsol search for the perfect crystal's volume, in the DFT code (4 atoms): 5 s on 8 vCPUs (AMD EPYC).", "PBEsol single points on r²SCAN's structures, in the DFT code, 3 runs (120 atoms): 195 to 308 s each on 16 vCPUs (Intel Xeon, Intel Xeon 6975P-C).", "RPBE search for the perfect crystal's volume, in the DFT code (4 atoms): 6 s on 8 vCPUs (AMD EPYC).", "RPBE single points on r²SCAN's structures, in the DFT code, 3 runs (120 atoms): 123 to 208 s each on 16 vCPUs (AMD EPYC, Intel Xeon 6975P-C)."]}